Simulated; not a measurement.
{"series": "Ordered monolayers: R = 1H,1H,2H,2H-perfluorohexyl; bare W(110); 3.54 molecules per nm²", "what_changes": "the head", "about": "These values are gathered from the members' own records, and the series may have further members that aren't given here. A pair of members is compared in the methods that have both. The methods disagree on it if two put it in opposite orders, each by more than any stated margin, and it's otherwise too close to tell if one is within that margin. Signs are counted likewise. A percentage is null where the mean size is within the margin. Agreement between methods doesn't show that they're right.", "quantities": [{"quantity": "the energy of the equation, per molecule, in eV", "methods_and_checks": ["Plane-wave PAW DFT in VASP 6.6.1, at 0 K with no vibrations. rev-vdW-DF2 relaxed the structures, and r²SCAN+rVV10, optB88-vdW and BEEF-vdW are single points on those. These calculations missed our marks against measured monolayers, as their changes of work function are off by 69 to 87%, mostly too negative, and their energies are unchecked. A second, harder search of 55 random layers found a packing over 0.1 eV lower for 3 of them, by up to 0.3 eV (16%). It moved their changes of work function, which depend strongly on the packing, by about 0.14 eV (12%) on average, and by up to 1.6 eV."], "members": [{"member": "R–COOH → RCOO* + ½ H₂", "note": "A carboxylate has bent over, and binds through its carbon too, with two single C–O bonds. Its dipole is unlike the upright form's.", "rev-vdW-DF2": -2.62, "r²SCAN+rVV10": -2.9, "optB88-vdW": -2.91, "BEEF-vdW": -2.1}, {"member": "R–PO(OH)₂ → RPO₃H* + ½ H₂", "rev-vdW-DF2": -2.93, "r²SCAN+rVV10": -3.24, "optB88-vdW": -3.28, "BEEF-vdW": -2.59}, {"member": "R–SH → RS* + ½ H₂", "rev-vdW-DF2": -2.74, "r²SCAN+rVV10": -3.05, "optB88-vdW": -2.91, "BEEF-vdW": -2.48}], "agreement": {"margin": 0.1, "all methods": {"on_each_member's_sign": {"agree": 3, "disagree": 0}, "on_each_pair's_order": {"agree": 2, "disagree": 0, "too_close_to_tell": 1}}, "r²SCAN+rVV10 against rev-vdW-DF2": {"on_each_member's_sign": {"agree": 3, "disagree": 0}, "on_each_pair's_order": {"agree": 3, "disagree": 0}, "mean_difference": -0.3, "mean_absolute_difference_as_percent_of_the_mean_size": 10.9, "mean_absolute_difference_in_changes_between_members_as_percent_of_their_mean_size": 9.7}, "optB88-vdW against rev-vdW-DF2": {"on_each_member's_sign": {"agree": 3, "disagree": 0}, "on_each_pair's_order": {"agree": 2, "disagree": 0, "too_close_to_tell": 1}, "mean_difference": -0.27, "mean_absolute_difference_as_percent_of_the_mean_size": 9.8, "mean_absolute_difference_in_changes_between_members_as_percent_of_their_mean_size": 58.1}, "BEEF-vdW against rev-vdW-DF2": {"on_each_member's_sign": {"agree": 3, "disagree": 0}, "on_each_pair's_order": {"agree": 3, "disagree": 0}, "mean_difference": 0.373, "mean_absolute_difference_as_percent_of_the_mean_size": 13.5, "mean_absolute_difference_in_changes_between_members_as_percent_of_their_mean_size": 83.9}}}, {"quantity": "the change of work function, in eV", "methods_and_checks": ["Plane-wave PAW DFT in VASP 6.6.1, at 0 K with no vibrations. rev-vdW-DF2 relaxed the structures, and r²SCAN+rVV10, optB88-vdW and BEEF-vdW are single points on those. These calculations missed our marks against measured monolayers, as their changes of work function are off by 69 to 87%, mostly too negative, and their energies are unchecked. A second, harder search of 55 random layers found a packing over 0.1 eV lower for 3 of them, by up to 0.3 eV (16%). It moved their changes of work function, which depend strongly on the packing, by about 0.14 eV (12%) on average, and by up to 1.6 eV."], "members": [{"member": "R–COOH → RCOO* + ½ H₂", "note": "A carboxylate has bent over, and binds through its carbon too, with two single C–O bonds. Its dipole is unlike the upright form's.", "rev-vdW-DF2": 0.79, "r²SCAN+rVV10": 0.7, "optB88-vdW": 0.87, "BEEF-vdW": 0.92}, {"member": "R–PO(OH)₂ → RPO₃H* + ½ H₂", "rev-vdW-DF2": -1.02, "r²SCAN+rVV10": -1.16, "optB88-vdW": -0.97, "BEEF-vdW": -0.88}, {"member": "R–SH → RS* + ½ H₂", "rev-vdW-DF2": -0.28, "r²SCAN+rVV10": -0.39, "optB88-vdW": -0.22, "BEEF-vdW": -0.16}], "agreement": {"margin": 0.3, "all methods": {"on_each_member's_sign": {"agree": 2, "disagree": 0, "too_close_to_tell": 1}, "on_each_pair's_order": {"agree": 3, "disagree": 0}}, "r²SCAN+rVV10 against rev-vdW-DF2": {"on_each_member's_sign": {"agree": 2, "disagree": 0, "too_close_to_tell": 1}, "on_each_pair's_order": {"agree": 3, "disagree": 0}, "mean_difference": -0.113, "mean_absolute_difference_as_percent_of_the_mean_size": 16.3, "mean_absolute_difference_in_changes_between_members_as_percent_of_their_mean_size": 2.8}, "optB88-vdW against rev-vdW-DF2": {"on_each_member's_sign": {"agree": 2, "disagree": 0, "too_close_to_tell": 1}, "on_each_pair's_order": {"agree": 3, "disagree": 0}, "mean_difference": 0.0633, "mean_absolute_difference_as_percent_of_the_mean_size": 9.1, "mean_absolute_difference_in_changes_between_members_as_percent_of_their_mean_size": 1.7}, "BEEF-vdW against rev-vdW-DF2": {"on_each_member's_sign": {"agree": 2, "disagree": 0, "too_close_to_tell": 1}, "on_each_pair's_order": {"agree": 3, "disagree": 0}, "mean_difference": 0.13, "mean_absolute_difference_as_percent_of_the_mean_size": 18.7, "mean_absolute_difference_in_changes_between_members_as_percent_of_their_mean_size": 1.1}}}]}